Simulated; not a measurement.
{"formula": "CaGe2P2", "space_group": "P4_2mc", "property": "elastic stiffness", "method": {"name": "r²SCAN, from the stresses under small strains with the atoms relaxed, at 0 K", "program": "dft", "known_error": "In our tests of r²SCAN on semiconductors and insulators without moments, the bulk modulus was typically 6% from the measured one (167 crystals), and the shear modulus 4%, mostly too high (57)."}, "caution": "Some of these results are doubtful; see the notes after them.", "structure": {"cell": {"a": 7.413, "c": 8.139}, "sites": [["Ca", "2a", 0, 0, 0], ["Ca", "2c", 0, 0.5, 0.0409], ["Ge", "4e", 0.165, 0.5, 0.6284], ["Ge", "4e", 0.3284, 0.5, 0.3721], ["P", "8f", 0.2263, 0.2361, 0.7673]], "relaxed_in": "r²SCAN", "starting_structure": "a guess, made by putting other elements into another crystal's structure, and relaxing or resizing it with learned potentials"}, "values": {"bulk_modulus_GPa": null, "shear_modulus_GPa": null, "young_modulus_GPa": null, "poisson_ratio": null, "elastically_stable": null, "elastic_constants_GPa": null, "density_g_per_cm3": 3.67}, "ground_state": {"method": "r²SCAN", "program": "dft", "energy_above_hull_meV_per_atom": 94, "magnetic_order": "none"}, "notes_on_the_results": {"notes": ["A strain of about 1% moves atoms by up to 0.58 Å, too far for the stresses to be taken as linear in it, so there are no reliable elastic constants. The crystal is very soft along that motion, or unstable. Atoms of the site Ca2, counting that element's sites in the structure's order, move furthest, one of them roughly along [10−1], under the strain ε₂ = +1%, ε₅ = −1.5% (x along a and y in the plane of a and b).", "A linear fit to the stresses all the same gives, in GPa, C₁₁ = 142, C₁₂ = 16.3, C₁₃ = 23.2, C₃₃ = 101, C₄₄ = −104, C₆₆ = −19.8 (atoms relaxed under strains of about 1%, x along a and y in the plane of a and b). By those the crystal would be mechanically unstable, but such a fit can't show that it is. These numbers may be far off, and don't count as results.", "The remaining notes are on the crystal's structure and ground state.", "In r²SCAN, a gap as narrow as this crystal's is often half the real one, or less."]}, "run_times": {"this_property": ["r²SCAN relaxation in a fixed cell for the elastic constants, 4 runs (20 atoms, 128 k-points): from 2.4 min (9 steps) to 3.3 min (8 steps) on 16 vCPUs (Intel Xeon), summing to 11 min."]}}